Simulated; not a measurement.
{"property": "binding of a point defect to a dislocation", "host": "Ir", "host_structure": "fcc", "dislocation": "1/2⟨110⟩ 60° dislocation", "burgers_vector": "1/2⟨110⟩, 2.71 Å long", "line": "⟨110⟩", "glide_plane": "{111}", "defect": "Rh in place of Ir", "series": ["Substitutes for Ir, and its vacancy, at the 1/2⟨110⟩ 60° dislocation in Ir, by defect", "Rh in place of Ir at the dislocations of Ir, by dislocation", "Substitutional Rh at the 1/2⟨110⟩ 60° dislocation in fcc elements, by host"], "definition": "The defect's energy in the perfect crystal less that at its best place found at the core, each over the same cell without it, so that a positive value means attraction. The defect is defined by the atoms added and removed, and may take any shape.", "cell": "A periodic cell of 630 atoms, 8.1 Å long along the line, has two straight dislocations of opposite sign. Each lies 24 Å from the nearest other, and the cell was strained to cancel its mean normal stresses across the line, which leaves shear stresses of up to 2.5 GPa. Like dislocations repeat every 41 Å on a glide plane, which makes a split or spread core narrower than a lone one. One dislocation takes the defect.", "method": "Plane-wave PAW DFT in our DFT code, at 0 K, with no vibrations or spin–orbit coupling. Every run has a cutoff of 330 eV (the middle of its fade, and below the program's default for many elements), with our DFT code's larger frozen core for Ir, and Gaussian smearing of 0.25 eV. PBEsol relaxed the structures, at its own lattice. The values in r²SCAN and RPBE are single points on those, scaled to each one's own volume. Each supercell's energy follows our DFT code's search for lower electronic states, magnetic ones included. The reference is a perfect supercell of 243 atoms with the same length along the line. Forces are under 0.02 eV/Å, with the atoms over 11 Å across the line from the defect held, on a 1×1×2 k-mesh that is shifted by a quarter step. Half-shifted meshes of 2×2×8 and 3×3×8 in the two cells, run from the same moments with no new search, change PBEsol's binding by +0.00 eV, which is added to each method's value. They also decide between places within 0.08 eV.", "search": "At the core the learned potential PET-MAD made 42 relaxations, from unlike sites and from random leaps. DFT relaxed 6 structures: the lowest of those and some sites picked for their strain or bonding. The perfect crystal was searched likewise, with 1 in DFT.", "known_errors": "This kind of calculation narrowly missed its check against measurements. r²SCAN gave 9 of 13 bindings within a factor of 1.5 (median error 18%), while H in Al, N in Fe, O in Ta and Ag in Al were 36 to 70% too weak. Differences between like cases had 13 of 16 signs right, but a median error of 53%, where 50% was allowed. That covers only the hosts Al, Fe, Ni, Cu, Ag, Ta and W. In a test with embedded-atom potentials, this cell bound a vacancy 15% more strongly in Al and 26% more strongly in Cu than a cell over twice as wide. In 5 DFT repeats, a line at least half as long again changed the binding by 0.015 eV (3%) on average. In 11 random cases, a search twice as wide and from another seed changed none by over 0.03 eV (3%). On nine bindings in Al, Cu, Mo and W, eight of them in smaller cells, r²SCAN in VASP differed by 0.012 eV (2%) on average, and by at most 0.035 eV (9%). On 27 in Al, Nb and Ta it differed by 0.029 eV (4%) on average, and most for Fe, whose moments differed too: by 0.12 eV (14%) in Ta, and by 0.23 eV in Nb, where our DFT code found no binding. In 58 tests of r²SCAN, PBEsol and RPBE on small cells, these settings gave forces within 0.5% of those at 600 eV with the default cores.", "binding_energy_eV": {"PBEsol": 0.1, "r²SCAN": 0.1, "RPBE": 0.09}, "agreement": "All find attraction. They span 0.01 eV, or 10% of their mean size.", "by_place": {"about": "PBEsol's binding at each unlike place that it relaxed, on the relaxations' mesh, plus the finer meshes' change of the best place's binding. So the other rows can be 0.1 eV off.", "columns": ["x from the core's middle (Å)", "y", "the clean site's volume (% over the crystal's)", "nearest atoms", "binding (eV)"], "rows": [[-1.2, -1.0, -1.8, "12 Ir at 2.58–3.10 Å", 0.1], [-3.5, -1.0, -2.1, "11 Ir at 2.58–2.76 Å", 0.09], [5.5, -0.9, -0.7, "11 Ir at 2.56–2.73 Å", 0.09], [-3.4, 1.3, 8.2, "13 Ir at 2.62–3.21 Å", 0.09], [-2.7, -3.2, -3.2, "12 Ir at 2.61–2.75 Å", 0.06], [0.3, -12.1, -0.2, "12 Ir at 2.70–2.72 Å", 0.01, "between the dislocations"]]}, "structures_in_PBEsol": {"about": "Of the main states. Atoms are given in Å from the guest, with z along the line, and at the core y normal to {111}. The crystal's nearest neighbours are 2.71 Å apart. A Löwdin charge depends on its basis, and suits only a comparison of the two places.", "clean_core": {"atoms_unlike_the_crystal's_by_common_neighbour_analysis_in_2.71_ang_of_line": {"hcp": 7, "other": 3}}, "at_the_core": {"ang_from_the_core's_middle": 1.6, "side": "the extra half-plane's (compressed)", "clean_site's_Voronoi_volume_percent_over_the_crystal's": -1.8, "nearest_atoms": "12 Ir at 2.58–3.10 Å", "ang_off_its_site": 0.0, "host_atoms_that_moved_over_0.3_bonds": 0, "Lowdin_charge_e": 0.12, "moment_added_to_the_cell_muB": 0.0, "atoms": ["Rh 0.00 0.00 0.00", "Ir -2.21 -0.01 -1.32", "Ir 2.23 0.03 1.30", "Ir -2.22 -0.01 1.38", "Ir 0.45 2.28 -1.21", "Ir 2.23 0.04 -1.40", "Ir 0.77 -2.23 1.25", "Ir -1.49 -2.23 -0.06", "Ir 0.00 0.00 -2.72", "Ir 0.00 0.01 2.72", "Ir 0.46 2.28 1.50", "Ir 0.77 -2.23 -1.46", "Ir -2.09 2.29 0.13", "Ir 2.92 2.30 0.18", "Ir 3.02 -2.20 -0.16", "Ir -1.49 -2.22 2.64", "Ir -1.49 -2.23 -2.77", "Ir -2.08 2.29 -2.58"]}, "in_the_perfect_crystal": {"nearest_atoms": "12 Ir at 2.71 Å", "ang_off_its_site": 0.0, "host_atoms_that_moved_over_0.3_bonds": 0, "Lowdin_charge_e": 0.14, "moment_added_to_the_cell_muB": 0.0, "atoms": ["Rh 0.00 0.00 0.00", "Ir -0.78 2.21 -1.35", "Ir -2.35 0.00 1.35", "Ir -2.35 0.00 -1.35", "Ir 2.35 0.00 -1.35", "Ir -0.78 2.21 1.35", "Ir 2.35 0.00 1.35", "Ir 0.78 -2.21 1.35", "Ir 0.78 -2.21 -1.35", "Ir 1.56 2.21 0.00", "Ir -1.56 -2.21 0.00", "Ir 0.00 0.00 2.71", "Ir 0.00 0.00 -2.71", "Ir 3.12 -2.21 0.00", "Ir -3.12 2.21 0.00", "Ir 1.56 2.21 -2.71", "Ir -1.56 -2.21 -2.71", "Ir 1.56 2.21 2.71", "Ir -1.56 -2.21 2.71"]}}, "run_times": ["PBEsol relaxation of the host alone in the dipole's cell, with a search for lower electronic states, in our DFT code (630 atoms): 256 s on one H200.", "a search of a defect's sites and shapes, with the learned potential PET-MAD, 2 runs (243 to 630 atoms): 94 to 195 s each on 16 vCPUs (AMD EPYC).", "PBEsol relaxation of the defect in the dipole's cell, with a search for lower electronic states, in our DFT code, 6 runs (630 atoms): 201 to 228 s each on one H100.", "PBEsol single point of the host alone in the dipole's cell, on a finer mesh, in our DFT code, 2 runs (630 atoms): 245 to 369 s each on one H200.", "PBEsol single point of the defect in the dipole's cell, on a finer mesh, in our DFT code, which lacked memory, which ended unfinished, 2 runs: 615 to 627 s each on 32 vCPUs (AMD EPYC).", "PBEsol single point of the defect in the dipole's cell, on a finer mesh, in our DFT code, 4 runs (630 atoms): 385 to 1,001 s each on one H100.", "r²SCAN single point of the defect in the dipole's cell, with a search for lower electronic states, in our DFT code (630 atoms): 300 s on one H100.", "r²SCAN single point of the host alone in the dipole's cell, with a search for lower electronic states, in our DFT code (630 atoms): 294 s on one H200.", "RPBE single point of the defect in the dipole's cell, with a search for lower electronic states, in our DFT code (630 atoms): 179 s on one H100.", "RPBE single point of the host alone in the dipole's cell, with a search for lower electronic states, in our DFT code (630 atoms): 198 s on one H200.", "PBEsol relaxation of the host alone in the perfect supercell, with a search for lower electronic states, in our DFT code (243 atoms): 751 s on 16 vCPUs (AMD EPYC).", "PBEsol relaxation of the defect in the perfect supercell, with a search for lower electronic states, in our DFT code (243 atoms): 1,337 s on 16 vCPUs (AMD EPYC).", "PBEsol single point of the host alone in the perfect supercell, on a finer mesh, in our DFT code (243 atoms): 41 s on one H200.", "PBEsol single point of the defect in the perfect supercell, on a finer mesh, in our DFT code (243 atoms): 48 s on one H200.", "r²SCAN single point of the defect in the perfect supercell, with a search for lower electronic states, in our DFT code (243 atoms): 1,202 s on 16 vCPUs (AMD EPYC).", "r²SCAN single point of the host alone in the perfect supercell, with a search for lower electronic states, in our DFT code (243 atoms): 1,219 s on 16 vCPUs (AMD EPYC).", "RPBE single point of the defect in the perfect supercell, with a search for lower electronic states, in our DFT code (243 atoms): 1,055 s on 16 vCPUs (AMD EPYC).", "RPBE single point of the host alone in the perfect supercell, with a search for lower electronic states, in our DFT code (243 atoms): 890 s on 16 vCPUs (AMD EPYC)."]}